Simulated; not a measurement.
{"formula": "PtV2Te6", "space_group": "C2/m", "property": "magnetic ground state among collinear orders", "method": {"name": "r²SCAN+rVV10", "program": "dft", "known_error": "On metals of V to Ni other than oxides and halides in our tests, it told rightly whether a magnet has a net moment or is an antiferromagnet in 82 of 96, made strong magnets' net moments 14% too large on average, and gave moments to 13 of 22 that have no magnetic order. Its competing phases and elements may have used any of our builds. Put on one zero, their energies agreed within 0.13 meV per atom in nine of ten, but about one magnetic run in fifty ended in another state."}, "notes": ["The moments are spins alone, and a site's is that within a sphere whose radius is about 0.4 of its atom's shortest bond.", "The values with spin–orbit coupling rest on a further run, with no atom moved and the spins started along c. All the others leave it out.", "Plain r²SCAN's moments in the antiferromagnetic metals that we tested were about right where the measured ones are large, but 1 to 2 μB too high where those are about 2 μB or less. Plain r²SCAN also gives moments, small or large, to many metals that have no magnetic order."], "caution": "Some of these results are doubtful; see the notes after them.", "values": {"magnetic_order": "antiferromagnetic", "kind_of_order_is_decided_in_this_method": true, "net_moment_μB_per_formula_unit": 0.0, "site_moments_μB": {"V": [0.63, -0.63]}, "with_spin_orbit": {"sizes_of_spin_moments_μB": {"V": 0.71}}, "without_it_on_the_same_k_points": {"sizes_of_spin_moments_μB": {"V": 0.63}}, "list_of_orders": [{"order": "the ground state's order (spins opposed in all of the V–V pairs at 3.44 Å, half at 4.51 Å, all at 6.00 Å, none at 6.92 Å and half at 6.95 Å)", "energy_meV_per_magnetic_atom": -6.1}, {"order": "spins opposed in all of the V–V pairs at 3.44 Å, half at 4.51 Å, none at 6.00 Å, all at 6.92 Å and half at 6.95 Å", "energy_meV_per_magnetic_atom": -4.8}, {"order": "spins opposed in none of the V–V pairs at 3.44 Å, all at 4.51 Å, all at 6.00 Å, all at 6.92 Å and none at 6.95 Å (0.4 μB on V)", "energy_meV_per_magnetic_atom": -2.0}, {"order": "no moments", "energy_meV_per_magnetic_atom": 0}]}, "structure": {"cell": {"a": 13.454, "b": 3.461, "c": 11.034, "beta": 116.5}, "sites": [["Pt", "2a", 0, 0, 0], ["V", "4i", 0.3262, 0, 0.7107], ["Te", "4i", -0.0039, 0, 0.7606], ["Te", "4i", 0.2161, 0, 0.1277], ["Te", "4i", 0.3351, 0, 0.4574]], "relaxed_in": "r²SCAN+rVV10", "starting_structure": "a guess, made by putting other elements into a structure that a learned potential had relaxed, and scaling its cell"}, "ground_state": {"method": "r²SCAN+rVV10", "program": "dft", "energy_above_hull_meV_per_atom": 191}, "notes_on_the_results": {"notes": ["By their coarse meshes of k-points, the list's energies can be several meV off.", "Spins are opposed in all of the V–V pairs at 3.46 Å and in half at 4.51 Å. The spins form alternating (111) layers, 3.0 Å apart. DFT often gives a metal weak moments that the real one lacks, so this one's may not be real.", "This is the lowest state found from 12 collinear starts. The list's distances and energies, per V, are from rougher runs with fewer k-points, on the structure relaxed from parallel spins. With the two compared states relaxed and with the full k-points, this state lies 5.1 meV per V below the state without moments."]}}